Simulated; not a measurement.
{"material": "Pnnm RuSb₂(010) on Cmce Ba₂PdF₆(100)", "family": "junctions of semiconductors and insulators", "design": {"substrate": "Ba2PdF6", "film": "RuSb2", "fit": 1}, "method": "One abrupt interface between two stoichiometric slabs in vacuum, at 0 K, with the film strained to the substrate. Indices are on the axes of each space group's standard setting. Each crystal was relaxed beforehand in r²SCAN+rVV10 in VASP. The learned potential PET-MAD ranked its faces and endings, and with D3 chose the arrangement, and but for magnetic metals and some other magnets set the film's thinning and inner displacements and each slab's far face, which DFT holds as they are. r²SCAN+rVV10 in our DFT code (PAW, 480 eV, dipole correction) relaxed up to 6 Å on each side of the interface, and the same atoms of each slab alone, for up to three pairs of endings. The values are those of the pair with the highest work of separation less the cost of its two cuts, which is the potential's less what the bare slabs gain in DFT. Band edges are those of the unstrained bulk crystals in HSE06, plus any spin–orbit shift from r²SCAN in VASP, lined up by the atoms' potentials in each slab's middle, and followed to the interface along any field there.", "check_against_measurements": {"summary": "The valence offsets were compared with published measurements on 103 pairs, whatever face was measured, and the conduction offsets on 40, many of them derived from measured gaps. They were 0.91 and 0.93 eV off (root mean square). Half of the valence offsets were within 0.38 eV, but 19 missed by over 1 eV, and the worst by 3.9 eV. Sorted afterwards, those with a face that is said to be made neutral by a partly filled plane, or with a warning of a field, did no better than predicting no change, and those with a gap of over 6 eV were about 1.2 eV off. The work and the dipole are unchecked. About a fifth of the library was added after this comparison: most of its magnets, ordered alloys and semimetals, every crystal of over 24 atoms, and those with Pr, Nd or a noble gas.", "properties": {"valence offset": {"bar": "missed, with a mean error in a change of 0.92 eV, against a bar of 0.35 and 1.76 for predicting no change", "least_change_taken_as_resolved": "0.95 eV"}, "conduction offset": {"bar": "missed, with a mean error in a change of 0.70 eV, against a bar of 0.35 and 1.42 for predicting no change", "least_change_taken_as_resolved": "0.95 eV"}}}, "known_limit": "Our DFT code often warns that a k-mesh, which is shifted off Γ, lacks the crystal's symmetry. For 107 bulk crystals with that warning, the HSE06 gaps were within 0.1 eV of VASP's. Its effect on the slabs is untested.", "warnings": ["Nothing tests how far the two crystals would react in time, or whether this interface could be grown. Other faces, endings or oxygen contents can give very different values."], "caution": "Some of these results are doubtful; see the notes after them.", "substrate": {"formula": "Ba2PdF6", "space_group": "Cmce", "lattice_lengths_A": [17.05, 6.141, 6.14], "face": "(100)", "cells_in_the_ending": 1, "outer_planes_before_relaxing": "F₂, Ba₂ at 1.5 Å, F₄ at 2.9 Å (the cut goes through a plane of F₄, and leaves it partly filled, with F₂)", "on_the_relaxed_bare_face": "each element's outermost atom lies at a depth of 0.0 Å for F, 1.2 Å for Ba and 3.9 Å for Pd", "hse06_gap_eV": 4.02, "r2scan_rvv10_gap_without_spin_orbit_coupling_eV": 2.19, "spin_orbit_coupling_included": true, "bare_ionisation_energy_eV": 7.82, "bare_electron_affinity_eV": 3.79}, "film": {"formula": "RuSb2", "space_group": "Pnnm", "lattice_lengths_A": [5.96, 6.696, 3.201], "face": "(010)", "cells_in_the_ending": 1, "outer_planes_before_relaxing": "Sb, Ru at 0.9 Å, Sb at 1.9 Å", "on_the_relaxed_bare_face": "each element's outermost atom lies at a depth of 0.0 Å for Sb and 1.2 Å for Ru", "note": "The lattice lengths are the unstrained crystal's, and the bare levels the strained film's.", "hse06_gap_eV": 0.52, "r2scan_rvv10_gap_without_spin_orbit_coupling_eV": 0.17, "spin_orbit_coupling_included": true, "bare_ionisation_energy_eV": 5.33, "bare_electron_affinity_eV": 4.81}, "fit": "2 cells of RuSb₂(010) on 1 of Ba₂PdF₆(100), with [100] along [001], in 37.7 Å² and 96 atoms; the film is strained by +3.0% and −4.1% in the plane and −0.5% along its normal", "values": {"valence_offset_eV": 2.25, "conduction_offset_eV": -1.26, "work_of_separation_J_per_m2": 0.36, "shortest_distance_across_A": 2.12, "interface_dipole_eV": -0.24, "alignment": "straddling (type I), with the lower conduction edge in RuSb₂ and the higher valence edge in RuSb₂"}, "standard_errors": {}, "definitions": {"valence_offset_eV": "The film's valence edge less the substrate's.", "conduction_offset_eV": "The film's conduction edge less the substrate's.", "work_of_separation_J_per_m2": "The energy to part the interface into two relaxed slabs, with the film still strained.", "shortest_distance_across_A": "The shortest distance between an atom of the substrate and one of the film.", "interface_dipole_eV": "How far joining raises the film's levels against the substrate's, from where a common vacuum level puts them."}, "search": ["the learned potential PET-MAD, with D3's dispersion, relaxed 32 placings, and has a work of separation of 0.63 J/m² for this one", "Ba₂PdF₆ ends, before relaxing and in one cell of its face, in F₂, Ba₂ at 1.5 Å, F₄ at 2.9 Å (the cut goes through a plane of F₄, and leaves it partly filled, with F₂)", "RuSb₂ ends, before relaxing and in one cell of its face, in Sb, Ru at 0.9 Å, Sb at 1.9 Å"], "other_endings": [], "bonding": "shortest distance across 2.12 Å (Sb–F, the film's atom first); contacts within 1.17 times their covalent radii and 0.7 Å of both atoms' shortest: Sb–F 2.7 per nm² at 2.12 Å, Ru–F 2.7 per nm² at 2.34 Å, Sb–Ba 5.3 per nm² at 3.48–3.72 Å, Ru–Ba 2.7 per nm² at 4.10 Å", "structure": {"cell_A": [[6.14, 0.0, 0.0], [0.0, 6.141, 0.0], [0.0, 0.0, 61.44]], "symbols": "F F Ba Ba F F F F Pd Pd F F F F Ba Ba F F F F Ba Ba F F F F Pd Pd F F F F Ba Ba F F F F Ba Ba F F F F Pd Pd F F F F Ba Ba F F Sb Ru Sb Sb Ru Sb Sb Ru Sb Sb Ru Sb Sb Ru Sb Sb Ru Sb Sb Ru Sb Sb Ru Sb Sb Ru Sb Sb Ru Sb Sb Ru Sb Sb Ru Sb Sb Ru Sb Sb Ru Sb", "substrate_atoms": 54, "positions_from_the_learned_potential_A": [[4.66, 4.65, 6.53], [1.49, 1.49, 6.52], [3.07, 6.14, 7.75], [0.01, 3.07, 7.75], [4.07, 4.06, 9.16], [5.14, 1.0, 9.09], [2.09, 2.08, 9.15], [1.0, 5.14, 9.09], [3.07, 3.07, 10.53], [0.0, 0.0, 10.5], [2.08, 2.09, 11.92], [0.99, 5.16, 11.92], [4.06, 4.05, 11.92], [5.15, 0.98, 11.92], [3.07, 0.0, 13.25], [0.0, 3.07, 13.25], [4.6, 1.57, 14.78], [1.53, 1.5, 14.78], [1.53, 4.57, 14.78], [4.6, 4.64, 14.78], [3.07, 3.07, 16.31], [0.0, 0.0, 16.31], [4.06, 0.98, 17.63], [5.15, 4.05, 17.63], [2.08, 5.16, 17.63], [0.99, 2.09, 17.63], [3.07, 0.0, 19.04], [0.0, 3.07, 19.04], [2.08, 5.16, 20.44], [0.99, 2.09, 20.44], [4.06, 0.98, 20.44], [5.15, 4.05, 20.44], [3.07, 3.07, 21.77], [0.0, 0.0, 21.77], [4.6, 4.64, 23.3], [1.53, 4.57, 23.3], [1.53, 1.5, 23.3], [4.6, 1.57, 23.3], [3.07, 0.0, 24.83], [0.0, 3.07, 24.83], [4.1, 4.08, 26.23], [5.16, 1.02, 26.26], [2.1, 2.12, 26.18], [0.97, 5.16, 26.24], [3.08, 3.08, 27.59], [6.1, 6.11, 27.63], [2.0, 2.17, 29.0], [0.84, 5.0, 29.06], [4.1, 3.96, 29.05], [5.15, 1.01, 29.08], [2.93, 6.14, 29.91], [0.01, 2.96, 30.43], [1.17, 0.85, 31.75], [4.7, 5.02, 31.49], [6.05, 2.13, 54.92], [1.74, 0.59, 53.78], [3.77, 2.13, 53.02], [0.7, 0.6, 51.48], [4.89, 2.13, 50.58], [2.95, 0.6, 49.64], [6.02, 2.13, 48.19], [1.83, 0.59, 47.24], [3.79, 2.13, 46.31], [0.72, 0.58, 44.85], [4.9, 2.13, 43.91], [2.95, 0.6, 42.97], [6.02, 2.13, 41.52], [1.83, 0.59, 40.58], [3.79, 2.13, 39.64], [0.72, 0.58, 38.19], [4.92, 2.11, 37.23], [2.94, 0.61, 36.3], [6.0, 2.12, 34.8], [1.9, 0.63, 33.9], [3.82, 2.13, 32.87], [6.05, 5.2, 54.92], [1.74, 3.67, 53.78], [3.77, 5.2, 53.02], [0.7, 3.67, 51.48], [4.89, 5.2, 50.58], [2.95, 3.67, 49.64], [6.02, 5.2, 48.19], [1.83, 3.66, 47.24], [3.79, 5.2, 46.31], [0.72, 3.66, 44.85], [4.9, 5.2, 43.91], [2.95, 3.67, 42.97], [6.02, 5.2, 41.52], [1.83, 3.66, 40.58], [3.79, 5.2, 39.64], [0.72, 3.66, 38.19], [4.92, 5.2, 37.23], [2.96, 3.64, 36.39], [0.06, 5.18, 34.92], [1.94, 3.58, 34.04], [3.83, 5.16, 33.42]], "relaxed_positions_A": [[4.66, 4.65, 6.53], [1.49, 1.49, 6.52], [3.07, 6.14, 7.75], [0.01, 3.07, 7.75], [4.07, 4.06, 9.16], [5.14, 1.0, 9.09], [2.09, 2.08, 9.15], [1.0, 5.14, 9.09], [3.07, 3.07, 10.53], [0.0, 0.0, 10.5], [2.08, 2.09, 11.92], [0.99, 5.16, 11.92], [4.06, 4.05, 11.92], [5.15, 0.98, 11.92], [3.07, 0.0, 13.25], [0.0, 3.07, 13.25], [4.6, 1.57, 14.78], [1.53, 1.5, 14.78], [1.53, 4.57, 14.78], [4.6, 4.64, 14.78], [3.07, 3.07, 16.31], [0.0, 0.0, 16.31], [4.06, 0.98, 17.63], [5.15, 4.05, 17.63], [2.08, 5.16, 17.63], [0.99, 2.09, 17.63], [3.07, 0.0, 19.04], [0.0, 3.07, 19.04], [2.08, 5.16, 20.44], [0.99, 2.09, 20.44], [4.06, 0.98, 20.44], [5.15, 4.05, 20.44], [3.07, 3.07, 21.77], [0.0, 0.0, 21.77], [4.6, 4.64, 23.3], [1.53, 4.57, 23.3], [1.53, 1.5, 23.3], [4.6, 1.57, 23.3], [3.07, 0.0, 24.83], [0.0, 3.07, 24.83], [4.1, 4.09, 26.21], [5.13, 1.03, 26.22], [2.11, 2.13, 26.13], [0.98, 5.15, 26.18], [3.1, 3.06, 27.57], [6.08, 6.1, 27.62], [2.03, 2.12, 28.98], [0.84, 4.93, 29.03], [4.13, 3.91, 29.05], [5.12, 0.99, 29.09], [2.93, 6.06, 29.92], [0.05, 2.92, 30.43], [1.16, 0.83, 31.68], [4.7, 4.97, 31.54], [6.05, 2.18, 54.91], [1.74, 0.65, 53.77], [3.77, 2.18, 53.01], [0.7, 0.65, 51.47], [4.89, 2.18, 50.57], [2.94, 0.65, 49.63], [6.01, 2.19, 48.18], [1.83, 0.65, 47.24], [3.79, 2.18, 46.3], [0.72, 0.64, 44.85], [4.9, 2.18, 43.91], [2.94, 0.65, 42.97], [6.01, 2.19, 41.52], [1.83, 0.65, 40.57], [3.79, 2.18, 39.64], [0.72, 0.64, 38.18], [4.92, 2.17, 37.22], [2.95, 0.66, 36.3], [6.0, 2.15, 34.76], [1.91, 0.67, 33.89], [3.74, 2.14, 32.79], [6.05, 5.25, 54.91], [1.74, 3.72, 53.77], [3.77, 5.25, 53.01], [0.7, 3.72, 51.47], [4.89, 5.26, 50.57], [2.94, 3.72, 49.63], [6.01, 5.26, 48.18], [1.83, 3.72, 47.24], [3.79, 5.25, 46.3], [0.72, 3.71, 44.85], [4.9, 5.25, 43.91], [2.94, 3.72, 42.97], [6.01, 5.26, 41.52], [1.83, 3.72, 40.57], [3.79, 5.25, 39.64], [0.72, 3.71, 38.18], [4.92, 5.25, 37.22], [2.96, 3.69, 36.36], [0.09, 5.22, 34.94], [1.92, 3.6, 34.01], [3.83, 5.17, 33.46]], "largest_force_eV_per_A": 0.026}, "notes_on_the_results": {"warnings": ["The slab of Ba₂PdF₆ carries a field, by which its levels are put 0.12 eV lower at the interface than in its middle. The values are less sure for that.", "Ba₂PdF₆'s bare levels, and so the dipole, are those of its partly filled plane, and may be far from a real surface's. So may the line-up, where the crystals hardly bond.", "The joined cell has next to no gap in r²SCAN, so the offsets depend on how the states there are filled."]}, "run_times": ["structure search with the learned potential PET-MAD and D3 (96 atoms): 218 s on 16 vCPUs (AMD EPYC).", "r²SCAN+rVV10 potentials and edges of a bulk crystal in our DFT code, 2 runs (6 to 18 atoms): 5 to 8 s each on 16 vCPUs (AMD EPYC).", "HSE06 band edges of a bulk crystal in our DFT code, 2 runs (6 to 18 atoms): 13 to 38 s each on 16 vCPUs (AMD EPYC, Intel Xeon).", "r²SCAN+rVV10 relaxation of a slab in our DFT code, 3 runs (42 to 96 atoms): 105 to 861 s each on 16 vCPUs (AMD EPYC).", "r²SCAN+rVV10 single point of a slab in our DFT code, 3 runs (42 to 96 atoms): 21 to 154 s each on 16 vCPUs (AMD EPYC)."]}